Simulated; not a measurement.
{"reaction": "AlF3 + CH3CH2OH → Al(CH3CH2O)F2 + HF", "what": "Protolysis in the gas: the CH3CH2O of CH3CH2OH takes the place of F on Al, and that leaves with its H.", "about": "One reaction of two uncharged molecules in the gas. The first is a precursor for atomic layer or chemical vapour deposition, a fragment of one or the product of its earlier exchanges, and the other a co-reactant, etchant, by-product or radical that it may meet. Such reactions run where doses overlap, and are only analogues of those on a surface. The reaction was listed by rule, so the same pair may react faster in another way, and its molecules may never have been made. Each is taken as a monomer, though some, such as BH3 and many of Al's, dimerise. Formulas show which atoms are joined, and no multiple bonds.", "method": {"program": "PySCF 2.15.1, in Gaussian basis sets with density fitting. Elements beyond Kr have scalar-relativistic core potentials, and lighter ones no relativity.", "search": "The learned potential OrbMol-v2 searched each molecule's shapes, conformers and spins. It sought the path from random guesses with the bonds half made, and by drawing the free molecules together, and followed each saddle down on both sides. Isomers of one complex are taken to interconvert freely.", "structures": "The lowest few forms of each molecule and the lowest path's saddles were relaxed in ωB97X-D3(BJ), in def2-TZVP with def2-SVP on C and H. So were that path's intermediates, and the reactants' complex and the deepest one where the potential binds them by over 34 kJ/mol, in one whole spin. That functional also gave the harmonic vibrations (by finite differences), the dipoles, the Mayer bond orders and the Hirshfeld charges, whose free atoms are spherical, spin-restricted Hartree–Fock ones.", "energies": "Single points on those structures in def2-TZVPD, with no counterpoise correction. ωB97M-V is the main method, and each molecule has the spin that is lowest in it. Open shells are unrestricted, and so is a singlet saddle, pair's complex or molecule with a partly filled d shell, where ωB97X-D3(BJ) finds that lower. Those states were tested for stability only in that functional, from which the others start. The d⁰ molecules of Cr, Ru and Os were tested too, unless a doubt says otherwise, but are taken as open shells only where all four functionals prefer that by 8 kJ/mol or more, since exact exchange favours it. Other singlet molecules are restricted and untested. r²SCAN has no exact exchange, and usually puts barriers too low. Spin–orbit coupling is left out, but for the levels of free O, OH and halogen atoms, which are from separate first-order PBE0 runs in our DFT code.", "CCSD(T)": "On restricted Hartree–Fock orbitals with a frozen core, in def2-TZVPP, plus MP2's change on going to def2-QZVPP. It isn't extrapolated to a complete basis. Transition metals' outer s and p shells, and the d shells of Ga to Br and In to I, are correlated in these valence bases with no counterpoise correction, which overbinds their saddles and complexes (by up to 26 kJ/mol, or 39%, in a few tests in MP2).", "thermal_terms": "Ideal gases at 1 bar, of rigid rotors with unscaled harmonic vibrations, each in one conformer. The entropy of modes under about 100 cm⁻¹ is damped by Grimme's formula. All the methods share these terms.", "rates": "Transition-state theory from the free reactants over each saddle, with Eckart's tunnelling. That is in series with their meeting, as hard spheres 5 Å across, and with the products' parting, by detailed balance with such a meeting (or for a single product, with its falling apart at kT/h). They're forward rates, in the limit of high pressure, with any complex in a steady state. An error of 10 kJ/mol changes one eightfold at 300 °C. The shared entropies' error can be tenfold too, and isn't in the spread."}, "known_errors": ["Against measurements on small molecules, ωB97M-V missed three of our five marks. Its reaction enthalpies are off by 7 kJ/mol on average (8%) in 27 cases with no transition metal, which passed, and by 20 (24%) in 14 with one, which missed. Its 16 rates of abstraction are off threefold on average, which passed. Its 12 other rates are off twentyfold, and their changes between like cases by 106%, which missed. The worst are its only two of transition metals: Ti(NMe2)4 with NH3 is ten million times too slow, for no known reason, and Fe(CO)4 with H2, which changes spin, 20,000 times too fast. Its 20 activation energies are off by 7 kJ/mol (42%), which missed. In that order CCSD(T), which lacks that Ti case, is off by 6%, 16%, elevenfold, eightfold and 21%. Four more cases have no calculated rate. Nearly all the rates are of silanes and germanes, and none is of Mo, W, Ru, Rh or Ir, nor of an exchange between centres, a silylation, an addition to an oxo or a transfer of O.", "In 47 random cases with a rate, most of them small, a separate search from other random starts gave one over ten times higher in 1 (2%), by 300,000 times, and over ten times lower in 2.", "DFT refines only the potential's lowest saddle for a stage, unless that fails. "], "molecules": {"AlF3": {"spin": "singlet", "reacting_bonds": ["Al–F 1.64 Å, order 1.15"], "charges_e": ["Al +0.86"], "dipole_D": 0.0, "symmetry_number": 6}, "CH3CH2OH": {"spin": "singlet", "reacting_bonds": ["H–O 0.96 Å, order 0.98"], "dipole_D": 1.66, "symmetry_number": 1}, "Al(CH3CH2O)F2": {"spin": "singlet", "reacting_bonds": ["Al–O 1.67 Å, order 1.24"], "charges_e": ["Al +0.79"], "dipole_D": 2.44, "symmetry_number": 1}, "HF": {"spin": "singlet", "reacting_bonds": ["H–F 0.93 Å, order 0.97"], "dipole_D": 1.9, "symmetry_number": 1}}, "reaction_enthalpy_at_298_K_kJ_mol": {"ωB97M-V": 39.6, "PW6B95-D3(BJ)": 39.2, "PBE0-D3(BJ)": 38.4, "r²SCAN-D4": 41.2, "CCSD(T)": 42.2, "range": "3.8 kJ/mol, 9% of their mean size", "signs": "agree"}, "of_which_zero_point_kJ_mol": -6.0, "reaction_entropy_at_298_K_J_mol_K": -2.7, "ωB97M-V_reaction_free_energy_at_1_bar_kJ_mol": {"100 °C": 41.3, "200 °C": 42.5, "300 °C": 43.6, "400 °C": 44.7}, "paths": [{"whole_spin": "singlet", "tries": 80, "path": "The lowest found. A lower one may exist.", "stages": [{"no_barrier": "On the potential the free products can fall together into the reactants' complex with no barrier. ωB97X-D3(BJ) single points at 19 places on that approach, from +1 to -204 kJ/mol over those molecules in their lowest spins, show none over 4 kJ/mol, though one between two of them wouldn't show, and that functional and basis tend to bind more than ωB97M-V does."}], "lowest_complexes_found": [{"what": "the reactants' complex", "enthalpy_over_the_free_reactants_at_298_K_kJ_mol": {"ωB97M-V": -147.7, "PW6B95-D3(BJ)": -147.4, "PBE0-D3(BJ)": -145.0, "r²SCAN-D4": -151.1, "range": "6.1 kJ/mol, 4% of their mean size", "signs": "agree"}, "entropy_at_298_K_J_mol_K": -150.3, "parting": ["Al–F 1.66 Å, order 1.06", "H–O 0.97 Å, order 0.93"], "forming": ["Al–O 1.91 Å, order 0.56", "H–F 2.56 Å, order 0.00"], "charge_on_the_first_reactants_atoms_e": -0.37}]}], "rates": {"no_saddle": "The methods enter only by the reaction's free energy, so their agreement says nothing of the rate's error.", "°C": [100, 200, 300, 400], "log10_rate_constant_cm3_per_molecule_and_s": {"ωB97M-V": [-15.1, -13.9, -13.1, -12.6], "PW6B95-D3(BJ)": [-15.0, -13.9, -13.1, -12.6], "PBE0-D3(BJ)": [-14.9, -13.8, -13.0, -12.5], "r²SCAN-D4": [-15.3, -14.1, -13.3, -12.7], "CCSD(T)": [-15.4, -14.2, -13.4, -12.8], "range": [0.5, 0.4, 0.4, 0.3]}, "ωB97M-V_log10_chance_per_collision": [-5.7, -4.6, -3.8, -3.3], "ωB97M-V_limited_at_300_°C_by": "the products' parting, so this is only a ceiling, and the need to line up can make the real rate far lower"}, "doubts": ["Some of these results are doubtful; see the notes after them."], "notes_on_the_results": {"doubts": ["At 100 °C and 1 bar a complex's free energy in ωB97M-V is 91 kJ/mol under both the free reactants' and the products'. So once collisions have cooled it the pair can be held there, and the products may come far more slowly than this rate, which counts only free reactants."]}, "run_times": ["search over shapes, conformers and spins, with the learned potential OrbMol-v2, 4 runs (2 to 11 atoms): 12 to 28 s each on 4 vCPUs (AMD EPYC, Intel Xeon).", "ωB97X-D3(BJ) relaxations and vibrations, and single points in four functionals, in PySCF, 3 runs (2 to 9 atoms): 10 to 112 s each on 4 vCPUs (AMD EPYC, Intel Xeon).", "ωB97X-D3(BJ) relaxations and vibrations, and single points in four functionals, in PySCF (11 atoms): 292 s on 8 vCPUs (AMD EPYC).", "search for a reaction's path, with the learned potential OrbMol-v2 (13 atoms): 374 s on 16 vCPUs (AMD EPYC).", "ωB97X-D3(BJ) single points along a path, in PySCF (13 atoms): 115 s on 8 vCPUs (AMD EPYC).", "ωB97X-D3(BJ) relaxation of a complex, its vibrations, and single points in four functionals, in PySCF (13 atoms): 427 s on 8 vCPUs (AMD EPYC).", "CCSD(T) in a triple-zeta basis, and MP2 in that and a quadruple-zeta one, in PySCF, 3 runs (2 to 9 atoms): 4 to 73 s each on 4 vCPUs (AMD EPYC, Intel Xeon).", "CCSD(T) in a triple-zeta basis, and MP2 in that and a quadruple-zeta one, in PySCF (11 atoms): 544 s on 8 vCPUs (AMD EPYC)."]}